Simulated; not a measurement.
{"series": "W clusters on a free monolayer of MoS₂, with one top S in 16 missing", "what_changes": "the number of atoms", "about": "These values are gathered from the members' own records, and the series may have further members that aren't given here. A pair of members is compared in the methods that have both. The methods disagree on it if two put it in opposite orders, each by more than any stated margin, and it's otherwise too close to tell if one is within that margin. Signs are counted likewise. A percentage is null where the mean size is within the margin. Agreement between methods doesn't show that they're right.", "quantities": [{"quantity": "binding of the last atom, against a lone adatom, in eV", "methods_and_checks": ["Slab DFT in our DFT code, on the lowest flat and heaped clusters that a search with learned potentials and DFT found. Each semilocal method relaxed those, and any hybrid's or VASP's values are single points. A positive binding is a gain. One that breaks or much stretches a bond of the slab counts as reacted, and is used only where no other was found, or where most clusters react. A cluster is heaped if an atom sits on top of others, or stands over 1.2 Å above one and clearly further from the slab, so an upright one counts. Any other is called flat, and can be tilted, puckered or even three-dimensional. Either may be a saddle. This method missed our own marks against measurements. In r²SCAN+rVV10, dimers' binding on metals had a median error of 47% (0.09 eV; always guessing the measured median gives 34%), too strong in 6 of 14, with the right sign in 10 of 11 changes over 0.1 eV. Lone atoms' binding, nearly all on metals, had a median error of 26% (0.53 eV; always guessing the measured median gives 15%), too strong in 21 of 26, with the right sign in 48 of 62 changes over 0.1 eV. Whether the flat cluster of six is the lower gave the observed wetting in 50 of 59 pairs, and wrongly said 'wets' in 9 and 'does not wet' in 0, while guessing that metals alone are wetted gets 50. No nitride, silica or passivated face was among these. The search can miss a form's lowest cluster, and the slab, its mesh or a sheet's cell can be too small. A search of twice the effort from another seed, on 25 random pairs whose surface mostly stays intact, ended over 0.1 eV lower for 8 of 129 structures and as much higher for 1 (by at most 1.2 eV, or 11% of that one's binding against free atoms). It found 6 forms that the first hadn't, and missed 3. With a denser mesh (and a metal one layer thicker) or a wider sheet, the binding per atom of 12 clusters of four against free atoms moved by at most 0.09 eV (2%). Heaped less flat moved by at most 0.11 eV (10% of its mean size), but for one case whose new search missed the lowest heap, by 2.0 eV."], "members": [{"member": "2 atoms", "note": "The lone adatom sits in the cell's one vacancy, so a binding against lone adatoms or smaller clusters sets one cluster on one vacancy against parts that each have their own. It's far weaker than the binding of an atom that arrives over the perfect sheet, and a negative value doesn't mean that the atoms repel. Its flat form's atoms differ in height by 1.0 Å, so that form isn't a level layer. A reacted structure lies 0.9 eV lower in r²SCAN+rVV10. Its own record lists doubts.", "r²SCAN+rVV10": 0.38, "PBEsol": 0.7, "rev-vdW-DF2": 0.64, "HSE06+D3(BJ)": -0.11}, {"member": "3 atoms", "note": "The lone adatom sits in the cell's one vacancy, so a binding against lone adatoms or smaller clusters sets one cluster on one vacancy against parts that each have their own. It's far weaker than the binding of an atom that arrives over the perfect sheet, and a negative value doesn't mean that the atoms repel. Its flat form's atoms differ in height by 1.2 Å, so that form isn't a level layer. A reacted structure lies 2.7 eV lower in r²SCAN+rVV10. Its own record lists doubts.", "r²SCAN+rVV10": 0.68, "PBEsol": 0.87, "rev-vdW-DF2": 0.85}, {"member": "4 atoms", "note": "The lone adatom sits in the cell's one vacancy, so a binding against lone adatoms or smaller clusters sets one cluster on one vacancy against parts that each have their own. It's far weaker than the binding of an atom that arrives over the perfect sheet, and a negative value doesn't mean that the atoms repel. Its flat form's atoms differ in height by 1.6 Å, so that form isn't a level layer. A reacted structure lies 1.8 eV lower in r²SCAN+rVV10. Its own record lists doubts.", "r²SCAN+rVV10": 1.24, "PBEsol": 1.39, "rev-vdW-DF2": 1.46}, {"member": "5 atoms", "note": "The lone adatom sits in the cell's one vacancy, so a binding against lone adatoms or smaller clusters sets one cluster on one vacancy against parts that each have their own. It's far weaker than the binding of an atom that arrives over the perfect sheet, and a negative value doesn't mean that the atoms repel. Its flat form's atoms differ in height by 1.9 Å, so that form isn't a level layer. A reacted structure lies 1.6 eV lower in r²SCAN+rVV10. Its own record lists doubts.", "r²SCAN+rVV10": 1.6, "PBEsol": 1.89, "rev-vdW-DF2": 1.88}, {"member": "6 atoms", "note": "The lone adatom sits in the cell's one vacancy, so a binding against lone adatoms or smaller clusters sets one cluster on one vacancy against parts that each have their own. It's far weaker than the binding of an atom that arrives over the perfect sheet, and a negative value doesn't mean that the atoms repel. Its flat form's atoms differ in height by 1.7 Å, so that form isn't a level layer. Its own record lists doubts.", "r²SCAN+rVV10": 0.84, "PBEsol": 1.14, "rev-vdW-DF2": 0.91}], "agreement": {"margin": 0.05, "all methods": {"on_each_member's_sign": {"agree": 4, "disagree": 1}, "on_each_pair's_order": {"agree": 10, "disagree": 0}}, "PBEsol against r²SCAN+rVV10": {"on_each_member's_sign": {"agree": 5, "disagree": 0}, "on_each_pair's_order": {"agree": 10, "disagree": 0}, "mean_difference": 0.25, "mean_absolute_difference_as_percent_of_the_mean_size": 26.4, "mean_absolute_difference_in_changes_between_members_as_percent_of_their_mean_size": 15.0}, "rev-vdW-DF2 against r²SCAN+rVV10": {"on_each_member's_sign": {"agree": 5, "disagree": 0}, "on_each_pair's_order": {"agree": 10, "disagree": 0}, "mean_difference": 0.2, "mean_absolute_difference_as_percent_of_the_mean_size": 21.1, "mean_absolute_difference_in_changes_between_members_as_percent_of_their_mean_size": 17.0}}}, {"quantity": "energy per atom over the bulk metal, in eV", "methods_and_checks": ["Slab DFT in our DFT code, on the lowest flat and heaped clusters that a search with learned potentials and DFT found. Each semilocal method relaxed those, and any hybrid's or VASP's values are single points. A positive binding is a gain. One that breaks or much stretches a bond of the slab counts as reacted, and is used only where no other was found, or where most clusters react. A cluster is heaped if an atom sits on top of others, or stands over 1.2 Å above one and clearly further from the slab, so an upright one counts. Any other is called flat, and can be tilted, puckered or even three-dimensional. Either may be a saddle. This method missed our own marks against measurements. In r²SCAN+rVV10, dimers' binding on metals had a median error of 47% (0.09 eV; always guessing the measured median gives 34%), too strong in 6 of 14, with the right sign in 10 of 11 changes over 0.1 eV. Lone atoms' binding, nearly all on metals, had a median error of 26% (0.53 eV; always guessing the measured median gives 15%), too strong in 21 of 26, with the right sign in 48 of 62 changes over 0.1 eV. Whether the flat cluster of six is the lower gave the observed wetting in 50 of 59 pairs, and wrongly said 'wets' in 9 and 'does not wet' in 0, while guessing that metals alone are wetted gets 50. No nitride, silica or passivated face was among these. The search can miss a form's lowest cluster, and the slab, its mesh or a sheet's cell can be too small. A search of twice the effort from another seed, on 25 random pairs whose surface mostly stays intact, ended over 0.1 eV lower for 8 of 129 structures and as much higher for 1 (by at most 1.2 eV, or 11% of that one's binding against free atoms). It found 6 forms that the first hadn't, and missed 3. With a denser mesh (and a metal one layer thicker) or a wider sheet, the binding per atom of 12 clusters of four against free atoms moved by at most 0.09 eV (2%). Heaped less flat moved by at most 0.11 eV (10% of its mean size), but for one case whose new search missed the lowest heap, by 2.0 eV."], "members": [{"member": "2 atoms", "note": "Its flat form's atoms differ in height by 1.0 Å, so that form isn't a level layer. A reacted structure lies 0.9 eV lower in r²SCAN+rVV10. Its own record lists doubts.", "r²SCAN+rVV10": 3.46, "PBEsol": 3.32, "rev-vdW-DF2": 3.26}, {"member": "3 atoms", "note": "Its flat form's atoms differ in height by 1.2 Å, so that form isn't a level layer. A reacted structure lies 2.7 eV lower in r²SCAN+rVV10. Its own record lists doubts.", "r²SCAN+rVV10": 3.3, "PBEsol": 3.15, "rev-vdW-DF2": 3.08}, {"member": "4 atoms", "note": "Its flat form's atoms differ in height by 1.6 Å, so that form isn't a level layer. A reacted structure lies 1.8 eV lower in r²SCAN+rVV10. Its own record lists doubts.", "r²SCAN+rVV10": 3.08, "PBEsol": 2.93, "rev-vdW-DF2": 2.84}, {"member": "5 atoms", "note": "Its flat form's atoms differ in height by 1.9 Å, so that form isn't a level layer. A reacted structure lies 1.6 eV lower in r²SCAN+rVV10. Its own record lists doubts.", "r²SCAN+rVV10": 2.87, "PBEsol": 2.7, "rev-vdW-DF2": 2.61}, {"member": "6 atoms", "note": "Its flat form's atoms differ in height by 1.7 Å, so that form isn't a level layer. Its own record lists doubts.", "r²SCAN+rVV10": 2.86, "PBEsol": 2.67, "rev-vdW-DF2": 2.62}], "agreement": {"margin": 0.04, "all methods": {"on_each_member's_sign": {"agree": 5, "disagree": 0}, "on_each_pair's_order": {"agree": 9, "disagree": 0, "too_close_to_tell": 1}}, "PBEsol against r²SCAN+rVV10": {"on_each_member's_sign": {"agree": 5, "disagree": 0}, "on_each_pair's_order": {"agree": 9, "disagree": 0, "too_close_to_tell": 1}, "mean_difference": -0.16, "mean_absolute_difference_as_percent_of_the_mean_size": 5.1, "mean_absolute_difference_in_changes_between_members_as_percent_of_their_mean_size": 7.4}, "rev-vdW-DF2 against r²SCAN+rVV10": {"on_each_member's_sign": {"agree": 5, "disagree": 0}, "on_each_pair's_order": {"agree": 9, "disagree": 0, "too_close_to_tell": 1}, "mean_difference": -0.232, "mean_absolute_difference_as_percent_of_the_mean_size": 7.5, "mean_absolute_difference_in_changes_between_members_as_percent_of_their_mean_size": 8.6}}}, {"quantity": "heaped less flat, for the whole cluster (positive if flat is lower), in eV", "methods_and_checks": ["Slab DFT in our DFT code, on the lowest flat and heaped clusters that a search with learned potentials and DFT found. Each semilocal method relaxed those, and any hybrid's or VASP's values are single points. A positive binding is a gain. One that breaks or much stretches a bond of the slab counts as reacted, and is used only where no other was found, or where most clusters react. A cluster is heaped if an atom sits on top of others, or stands over 1.2 Å above one and clearly further from the slab, so an upright one counts. Any other is called flat, and can be tilted, puckered or even three-dimensional. Either may be a saddle. This method missed our own marks against measurements. In r²SCAN+rVV10, dimers' binding on metals had a median error of 47% (0.09 eV; always guessing the measured median gives 34%), too strong in 6 of 14, with the right sign in 10 of 11 changes over 0.1 eV. Lone atoms' binding, nearly all on metals, had a median error of 26% (0.53 eV; always guessing the measured median gives 15%), too strong in 21 of 26, with the right sign in 48 of 62 changes over 0.1 eV. Whether the flat cluster of six is the lower gave the observed wetting in 50 of 59 pairs, and wrongly said 'wets' in 9 and 'does not wet' in 0, while guessing that metals alone are wetted gets 50. No nitride, silica or passivated face was among these. The search can miss a form's lowest cluster, and the slab, its mesh or a sheet's cell can be too small. A search of twice the effort from another seed, on 25 random pairs whose surface mostly stays intact, ended over 0.1 eV lower for 8 of 129 structures and as much higher for 1 (by at most 1.2 eV, or 11% of that one's binding against free atoms). It found 6 forms that the first hadn't, and missed 3. With a denser mesh (and a metal one layer thicker) or a wider sheet, the binding per atom of 12 clusters of four against free atoms moved by at most 0.09 eV (2%). Heaped less flat moved by at most 0.11 eV (10% of its mean size), but for one case whose new search missed the lowest heap, by 2.0 eV."], "members": [{"member": "3 atoms", "note": "Its flat form's atoms differ in height by 1.2 Å, so that form isn't a level layer. A reacted structure lies 2.7 eV lower in r²SCAN+rVV10. Its own record lists doubts.", "r²SCAN+rVV10": 0.85, "PBEsol": 0.77, "rev-vdW-DF2": 0.58}, {"member": "4 atoms", "note": "Its flat form's atoms differ in height by 1.6 Å, so that form isn't a level layer. A reacted structure lies 1.8 eV lower in r²SCAN+rVV10. Its own record lists doubts.", "r²SCAN+rVV10": -0.69, "PBEsol": -0.6, "rev-vdW-DF2": -0.54, "HSE06+D3(BJ)": -0.72}, {"member": "5 atoms", "note": "Its flat form's atoms differ in height by 1.9 Å, so that form isn't a level layer. A reacted structure lies 1.6 eV lower in r²SCAN+rVV10. Its own record lists doubts.", "r²SCAN+rVV10": -2.51, "PBEsol": -2.49, "rev-vdW-DF2": -2.46}, {"member": "6 atoms", "note": "Its flat form's atoms differ in height by 1.7 Å, so that form isn't a level layer. Its own record lists doubts.", "r²SCAN+rVV10": -1.52, "PBEsol": -1.72, "rev-vdW-DF2": -1.41, "HSE06+D3(BJ)": -0.98}], "agreement": {"margin": 0.05, "all methods": {"on_each_member's_sign": {"agree": 4, "disagree": 0}, "on_each_pair's_order": {"agree": 6, "disagree": 0}}, "PBEsol against r²SCAN+rVV10": {"on_each_member's_sign": {"agree": 4, "disagree": 0}, "on_each_pair's_order": {"agree": 6, "disagree": 0}, "mean_difference": -0.0425, "mean_absolute_difference_as_percent_of_the_mean_size": 7.0, "mean_absolute_difference_in_changes_between_members_as_percent_of_their_mean_size": 8.9}, "rev-vdW-DF2 against r²SCAN+rVV10": {"on_each_member's_sign": {"agree": 4, "disagree": 0}, "on_each_pair's_order": {"agree": 6, "disagree": 0}, "mean_difference": 0.01, "mean_absolute_difference_as_percent_of_the_mean_size": 10.4, "mean_absolute_difference_in_changes_between_members_as_percent_of_their_mean_size": 12.1}, "HSE06+D3(BJ) against r²SCAN+rVV10": {"on_each_member's_sign": {"agree": 2, "disagree": 0}, "on_each_pair's_order": {"agree": 1, "disagree": 0}, "mean_difference": 0.255, "mean_absolute_difference_as_percent_of_the_mean_size": 25.8, "mean_absolute_difference_in_changes_between_members_as_percent_of_their_mean_size": 68.7}}}]}